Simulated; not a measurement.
{"formula": "Ti2Mo2Ni", "space_group": "I4/mmm", "property": "plasma frequency and Fermi velocity", "method": {"name": "r²SCAN", "program": "The DFT code and BoltzTraP2 26.3.1", "known_error": "In our tests on 28 metals, its plasma frequencies missed the measured ones by 13% in the median and were mostly too high, most of all in the magnets Fe and FeSn, at 1.7 and 2.6 times the measured."}, "notes": ["BoltzTraP2 interpolated the bands from 641 irreducible k-points. The sums over the Fermi surface are at 300 K, without spin–orbit coupling. The plasma frequency is Drude's, unscreened. All electrons are taken to have one mean free path λ, which isn't calculated. Correlations that make electrons heavier are left out."], "values": {"plasma_frequency_eV": 4.35, "rms_fermi_velocity_1e5_m_per_s": 4.61, "resistivity_times_mean_free_path_1e-16_ohm_m2": 12.6, "lowest_plasma_frequency_eV": 3.3, "highest_plasma_frequency_eV": 4.79, "resistivity_times_mean_free_path_along_best_axis_1e-16_ohm_m2": 10.1, "resistivity_times_mean_free_path_along_worst_axis_1e-16_ohm_m2": 24.1}, "structure": {"cell": {"a": 3.111, "c": 15.265}, "sites": [["Ti", "4e", 0, 0, 0.405], ["Mo", "4e", 0, 0, 0.2005], ["Ni", "2a", 0, 0, 0]], "relaxed_in": "r²SCAN", "starting_structure": "a guess, made by putting other elements into another crystal's structure, and relaxing or resizing it with learned potentials"}, "ground_state": {"method": "r²SCAN", "program": "dft", "energy_above_hull_meV_per_atom": 0, "magnetic_order": "none"}, "notes_on_the_results": {"notes": ["The plasma frequency is 4.79 eV in the ab plane and 3.30 along c, with a root mean square of 4.35. On their own k-mesh, these sums have 0.50 states per eV and atom at the Fermi level.", "The resistivity times λ is 10.1 × 10⁻¹⁶ Ω m² in the ab plane and 24.1 along c, with a harmonic mean of 12.6."]}, "run_times": {"this_property": ["r²SCAN single point with band energies, 4 runs (5 atoms, 675 k-points): from 10 s (bands at 108 k-points) to 14 s (bands at 320 k-points) on 4 vCPUs (AMD EPYC), summing to 48 s.", "r²SCAN single point with band energies (5 atoms, 675 k-points, bands at 641 k-points): 8 s on 16 vCPUs (AMD EPYC).", "BoltzTraP2, band interpolation and Boltzmann transport, 3 runs (5 atoms, 5 bands): from 7 s (244 irreducible k-points) to 9 s (641 irreducible k-points) on 4 vCPUs (AMD EPYC), summing to 24 s.", "Together these used 6.9 vCPU-minutes."]}}